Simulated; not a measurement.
{"material": "Pm-3m LuPd(100) on I4₁/a ZrGeO₄(001)", "family": "metals on semiconductors and insulators", "design": {"substrate": "ZrGeO4", "film": "LuPd", "fit": 1}, "method": "One abrupt interface between two stoichiometric slabs in vacuum, at 0 K, with the film strained to the substrate. Indices are on the axes of each space group's standard setting. Each crystal was relaxed beforehand in r²SCAN+rVV10 in VASP. The learned potential PET-MAD ranked its faces and endings, and with D3 chose the arrangement, and but for magnetic metals and some other magnets set the film's thinning and inner displacements and each slab's far face, which DFT holds as they are. r²SCAN+rVV10 in our DFT code (PAW, 480 eV, dipole correction) relaxed up to 6 Å on each side of the interface, and the same atoms of each slab alone, for up to three pairs of endings. The values are those of the pair with the highest work of separation less the cost of its two cuts, which is the potential's less what the bare slabs gain in DFT. Band edges are those of the unstrained bulk crystals in HSE06, plus any spin–orbit shift from r²SCAN in VASP, lined up by the atoms' potentials in each slab's middle, and followed to the interface along any field there.", "check_against_measurements": {"summary": "The barriers were compared with published measurements on 249 pairs, whatever face was measured and with a pair's two barriers related by its measured gap, and were 0.45 eV off for electrons and 0.53 for holes (root mean square), with the largest misses on wide gaps. Their differences between two substrates under one metal beat predicting none, though for electrons only narrowly without the gaps of over 5 eV, but those between two metals on one substrate didn't: they were 0.44 eV off against 0.38, though 70% of those measured at 0.2 eV or more had the right sign. The works were compared with those of 62 pairs, mostly from liquid drops on ceramics or glass and then raised by 28% (the median by which the solid metals' calculated surface energies exceed their liquids' measured surface tensions), and were 0.76 J/m² too high on average, most of all on nitrides, SiC and diamond, and their differences were worse than predicting none (1.04 against 0.54 J/m²). The dipole is unchecked. Where two metals' barriers were calculated to differ by 0.65 eV or more, the measured difference was typically a third of that, so a ranking of metals is the calculation's, and may not hold in real contacts. The 25 electron barriers that were calculated at 0.6 eV or less, with 1.5 eV or more for holes, were 0.5 eV too low on average. About a fifth of the library was added after this comparison: most of its magnets, ordered alloys and semimetals, every crystal of over 24 atoms, and those with Pr, Nd or a noble gas. Eleven electron barriers with those metals, seven of them Cr's, were then 0.77 eV off, or 0.43 without Cr on BN, which was 2.2 eV too low. Three more were stopped unfinished.", "properties": {"electron barrier": {"bar": "missed, with an error in a change of substrate of 0.63 eV, against a bar of 0.40 and 1.31 for predicting no change", "least_change_taken_as_resolved": "0.65 eV"}, "hole barrier": {"bar": "missed, with an error in a change of substrate of 0.80 eV, against a bar of 0.40 and 1.71 for predicting no change", "least_change_taken_as_resolved": "0.8 eV"}}, "failed": {"a barrier's change between two metals on one substrate": "an error of 0.44 eV, against a bar of 0.40 and 0.38 for predicting no change", "work of separation": "an error in a change of 1.04 J/m², against a bar of 0.45 and 0.54 for predicting no change"}}, "known_limit": "Against measurements of liquid metals on crystals with a gap, this method's works of separation did worse than predicting no change. They are those of ideal, clean faces, and can be many times the measured ones, above all on diamond, SiC and nitrides. Where our DFT code holds a lanthanide's 4f shell in the core, it uses pslibrary's PAW files with an added f projector. That projector was set by agreement with VASP, so a repeat in VASP isn't wholly independent. Our DFT code often warns that a k-mesh, which is shifted off Γ, lacks the crystal's symmetry. For 107 bulk crystals with that warning, the HSE06 gaps were within 0.1 eV of VASP's. Its effect on the slabs is untested.", "warnings": ["The 4f electrons of Lu are held in the core, as for a trivalent atom, by pslibrary's PAW files with an added f projector that was set by agreement with VASP.", "Nothing tests how far the two crystals would react in time, or whether this interface could be grown. Other faces, endings or oxygen contents can give very different values."], "caution": "Some of these results are doubtful; see the notes after them.", "substrate": {"formula": "ZrGeO4", "space_group": "I4_1/a", "lattice_lengths_A": [4.869, 4.869, 10.553], "face": "(001)", "cells_in_the_ending": 1, "outer_planes_before_relaxing": "O₂, ZrGe at 0.9 Å, O₂ at 1.7 Å, O₂ at 2.6 Å", "on_the_relaxed_bare_face": "each element's outermost atom lies at a depth of 0.0 Å for O, 0.7 Å for Ge and 1.0 Å for Zr", "hse06_gap_eV": 5.82, "r2scan_rvv10_gap_without_spin_orbit_coupling_eV": 4.63, "spin_orbit_coupling_included": true, "bare_ionisation_energy_eV": 8.81, "bare_electron_affinity_eV": 2.99}, "film": {"formula": "LuPd", "space_group": "Pm-3m", "lattice_lengths_A": [3.395, 3.395, 3.395], "face": "(100)", "cells_in_the_ending": 1, "outer_planes_before_relaxing": "Lu, Pd at 1.7 Å", "on_the_relaxed_bare_face": "each element's outermost atom lies at a depth of 0.0 Å for Lu and 1.4 Å for Pd", "note": "The lattice lengths are the unstrained crystal's, and the bare levels the strained film's.", "bare_work_function_eV": 3.62}, "fit": "2 cells of LuPd(100) on 1 of ZrGeO₄(001), with [01-1] along [100], in 23.7 Å² and 58 atoms; the film is strained by +1.4% and +1.4% in the plane and −1.3% along its normal", "values": {"electron_barrier_eV": 0.63, "hole_barrier_eV": 5.19, "work_of_separation_J_per_m2": 3.68, "shortest_distance_across_A": 2.15, "interface_dipole_eV": -0.0}, "standard_errors": {}, "definitions": {"electron_barrier_eV": "The substrate's conduction edge less the Fermi level.", "hole_barrier_eV": "The Fermi level less the substrate's valence edge.", "work_of_separation_J_per_m2": "The energy to part the interface into two relaxed slabs, with the film still strained.", "shortest_distance_across_A": "The shortest distance between an atom of the substrate and one of the film.", "interface_dipole_eV": "How far joining raises the film's levels against the substrate's, from where a common vacuum level puts them."}, "search": ["the learned potential PET-MAD, with D3's dispersion, relaxed 32 placings of 2 pairs of endings, and has a work of separation of 3.91 J/m² for this one", "ZrGeO₄ ends, before relaxing and in one cell of its face, in O₂, ZrGe at 0.9 Å, O₂ at 1.7 Å, O₂ at 2.6 Å", "LuPd ends, before relaxing and in one cell of its face, in Lu, Pd at 1.7 Å"], "other_endings": [], "bonding": "shortest distance across 2.15 Å (Lu–O, the film's atom first); contacts within 1.17 times their covalent radii and 0.7 Å of both atoms' shortest: Lu–O 16.9 per nm² at 2.15–2.38 Å", "structure": {"cell_A": [[4.869, 0.0, 0.0], [0.0, 4.869, 0.0], [0.0, 0.0, 44.8]], "symbols": "O O Zr Ge O O O O Zr Ge O O O O Zr Ge O O O O Zr Ge O O O O Zr Ge O O O O Zr Ge O O O O Zr Ge O O Pd Lu Pd Lu Pd Lu Pd Lu Pd Lu Pd Lu Pd Lu Pd Lu", "substrate_atoms": 42, "positions_from_the_learned_potential_A": [[3.82, 3.63, 6.95], [1.04, 1.23, 6.95], [2.43, 2.43, 7.91], [4.87, 4.87, 7.69], [3.62, 0.88, 8.62], [1.25, 3.98, 8.62], [1.32, 1.59, 9.65], [3.55, 3.28, 9.65], [2.43, 4.87, 10.47], [4.87, 2.43, 10.48], [0.84, 3.74, 11.33], [4.03, 1.13, 11.33], [1.59, 1.14, 12.25], [3.27, 3.73, 12.25], [0.0, 0.0, 13.12], [2.43, 2.43, 13.12], [1.14, 3.27, 13.99], [3.73, 1.59, 13.99], [3.73, 4.03, 14.89], [1.14, 0.84, 14.89], [0.0, 2.43, 15.76], [2.43, 0.0, 15.76], [3.27, 1.3, 16.62], [1.59, 3.57, 16.62], [4.03, 3.57, 17.53], [0.84, 1.3, 17.53], [2.43, 2.43, 18.4], [0.0, 0.0, 18.4], [3.57, 0.84, 19.26], [1.3, 4.03, 19.26], [1.32, 1.58, 20.15], [3.56, 3.28, 20.26], [2.42, 0.02, 20.99], [0.02, 2.41, 21.0], [0.92, 3.61, 21.94], [4.1, 1.07, 21.85], [1.75, 0.98, 22.81], [3.39, 3.52, 23.25], [0.02, 4.84, 23.48], [2.32, 2.26, 24.05], [0.88, 4.35, 25.24], [3.82, 1.27, 24.79], [2.58, 2.73, 37.85], [2.58, 0.29, 36.47], [2.59, 2.73, 34.73], [2.59, 0.3, 33.08], [2.59, 2.73, 31.4], [2.57, 0.29, 29.75], [2.65, 2.68, 27.99], [2.54, 0.23, 26.4], [0.15, 0.29, 37.85], [0.15, 2.73, 36.47], [0.15, 0.3, 34.73], [0.15, 2.73, 33.08], [0.15, 0.3, 31.4], [0.17, 2.74, 29.71], [0.09, 0.34, 28.23], [0.17, 2.59, 26.25]], "relaxed_positions_A": [[3.82, 3.63, 6.95], [1.04, 1.23, 6.95], [2.43, 2.43, 7.91], [4.87, 4.87, 7.69], [3.62, 0.88, 8.62], [1.25, 3.98, 8.62], [1.32, 1.59, 9.65], [3.55, 3.28, 9.65], [2.43, 4.87, 10.47], [4.87, 2.43, 10.48], [0.84, 3.74, 11.33], [4.03, 1.13, 11.33], [1.59, 1.14, 12.25], [3.27, 3.73, 12.25], [0.0, 0.0, 13.12], [2.43, 2.43, 13.12], [1.14, 3.27, 13.99], [3.73, 1.59, 13.99], [3.73, 4.03, 14.89], [1.14, 0.84, 14.89], [0.0, 2.43, 15.76], [2.43, 0.0, 15.76], [3.27, 1.3, 16.62], [1.59, 3.57, 16.62], [4.03, 3.57, 17.53], [0.84, 1.3, 17.53], [2.43, 2.43, 18.4], [0.0, 0.0, 18.4], [3.57, 0.84, 19.26], [1.3, 4.03, 19.26], [1.31, 1.58, 20.13], [3.57, 3.27, 20.23], [2.42, 0.01, 21.04], [0.02, 2.4, 21.02], [0.91, 3.62, 21.93], [4.1, 1.07, 21.85], [1.74, 0.98, 22.79], [3.39, 3.52, 23.22], [0.02, 4.86, 23.53], [2.31, 2.28, 24.08], [0.9, 4.41, 25.27], [3.79, 1.28, 24.8], [2.55, 2.75, 37.86], [2.55, 0.32, 36.48], [2.55, 2.76, 34.74], [2.55, 0.32, 33.09], [2.55, 2.76, 31.41], [2.54, 0.32, 29.76], [2.62, 2.73, 27.96], [2.55, 0.28, 26.43], [0.12, 0.32, 37.86], [0.12, 2.75, 36.48], [0.12, 0.32, 34.74], [0.12, 2.76, 33.09], [0.12, 0.32, 31.41], [0.12, 2.77, 29.71], [0.08, 0.37, 28.24], [0.17, 2.65, 26.29]], "largest_force_eV_per_A": 0.031}, "notes_on_the_results": {"warnings": ["The joined cell has rearranged, moving an atom of O in ZrGeO₄ by 1.4 Å, and another search could end elsewhere.", "The crystals have begun to react or mix, and the values include that. These atoms have lost at least half of their shortest bonds to their own crystal, and are bonded to the other: 1 O of ZrGeO₄ (from Ge to Lu)."]}, "run_times": ["structure search with the learned potential PET-MAD and D3 (58 atoms): 162 s on 16 vCPUs (AMD EPYC).", "r²SCAN+rVV10 potentials and edges of a bulk crystal in our DFT code (12 atoms): 6 s on 16 vCPUs (AMD EPYC).", "HSE06 band edges of a bulk crystal in our DFT code (12 atoms): 14 s on 16 vCPUs (AMD EPYC).", "r²SCAN+rVV10 relaxation of a slab in our DFT code, 2 runs (16 to 58 atoms): 31 to 302 s each on 16 vCPUs (AMD EPYC).", "r²SCAN+rVV10 single point of a slab in our DFT code, 2 runs (16 to 58 atoms): 24 to 444 s each on 16 vCPUs (AMD EPYC).", "r²SCAN+rVV10 relaxation of a slab in our DFT code (42 atoms): 28 s on 16 vCPUs (AMD EPYC).", "r²SCAN+rVV10 single point of a slab in our DFT code (42 atoms): 46 s on 16 vCPUs (AMD EPYC)."]}